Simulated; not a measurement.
{"formula": "CaAu2In2", "space_group": "Pnma", "property": "plasma frequency and Fermi velocity", "method": {"name": "r²SCAN", "program": "The DFT code and BoltzTraP2 26.3.1", "known_error": "In our tests on 28 metals, its plasma frequencies missed the measured ones by 13% in the median and were mostly too high, most of all in the magnets Fe and FeSn, at 1.7 and 2.6 times the measured."}, "notes": ["BoltzTraP2 interpolated the bands from 3680 irreducible k-points. The sums over the Fermi surface are at 300 K, without spin–orbit coupling. The plasma frequency is Drude's, unscreened. All electrons are taken to have one mean free path λ, which isn't calculated. Correlations that make electrons heavier are left out."], "values": {"plasma_frequency_eV": 3.87, "rms_fermi_velocity_1e5_m_per_s": 6.13, "resistivity_times_mean_free_path_1e-16_ohm_m2": 21.5, "lowest_plasma_frequency_eV": 3.36, "highest_plasma_frequency_eV": 4.71, "resistivity_times_mean_free_path_along_best_axis_1e-16_ohm_m2": 14.8, "resistivity_times_mean_free_path_along_worst_axis_1e-16_ohm_m2": 28.2}, "structure": {"cell": {"a": 8.396, "b": 4.575, "c": 12.261}, "sites": [["Ca", "4c", 0.1996, 0.25, 0.1676], ["Au", "4c", 0.0088, 0.25, 0.6705], ["Au", "4c", 0.4031, 0.25, 0.4881], ["In", "4c", 0.088, 0.25, 0.4417], ["In", "4c", 0.1648, 0.25, 0.8618]], "relaxed_in": "r²SCAN", "starting_structure": "a guess, made by putting other elements into another crystal's structure, and relaxing or resizing it with learned potentials"}, "ground_state": {"method": "r²SCAN", "program": "dft", "energy_above_hull_meV_per_atom": 10, "magnetic_order": "none"}, "notes_on_the_results": {"notes": ["The plasma frequency is 4.71 eV along b, 3.38 along a and 3.36 along c, with a root mean square of 3.87. On their own k-mesh, these sums have 0.36 states per eV and atom at the Fermi level.", "The resistivity times λ is 14.8 × 10⁻¹⁶ Ω m² along b, 27.5 along a and 28.2 along c, with a harmonic mean of 21.5."]}, "run_times": {"this_property": ["r²SCAN single point with band energies, 17 runs (20 atoms, 120 k-points): from 19 s (bands at 40 k-points) to 87 s (bands at 613 k-points) on 16 vCPUs, summing to 18 min.", "BoltzTraP2, band interpolation and Boltzmann transport, 5 runs (20 atoms): from 3 s (10 bands, 40 irreducible k-points) to 13 s (12 bands, 1,410 irreducible k-points) on 4 vCPUs (Intel Xeon), summing to 30 s.", "BoltzTraP2, band interpolation and Boltzmann transport (20 atoms, 12 bands, 3,680 irreducible k-points): 49 s on 32 vCPUs (AMD EPYC).", "Together these used 5.3 vCPU-hours."]}}